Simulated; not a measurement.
{"material": "R-3m CsICl₂(11-20) on Cmce KO(110)", "family": "junctions of semiconductors and insulators", "design": {"substrate": "KO", "film": "CsICl2", "fit": 1}, "method": "One abrupt interface between two stoichiometric slabs in vacuum, at 0 K, with the film strained to the substrate. Indices are on the axes of each space group's standard setting. Each crystal was relaxed beforehand in r²SCAN+rVV10 in VASP. The learned potential PET-MAD ranked its faces and endings, and with D3 chose the arrangement, and but for magnetic metals and some other magnets set the film's thinning and inner displacements and each slab's far face, which DFT holds as they are. r²SCAN+rVV10 in our DFT code (PAW, 480 eV, dipole correction) relaxed up to 6 Å on each side of the interface, and the same atoms of each slab alone, for up to three pairs of endings. The values are those of the pair with the highest work of separation less the cost of its two cuts, which is the potential's less what the bare slabs gain in DFT. Band edges are those of the unstrained bulk crystals in HSE06, plus any spin–orbit shift from r²SCAN in VASP, lined up by the atoms' potentials in each slab's middle, and followed to the interface along any field there.", "check_against_measurements": {"summary": "The valence offsets were compared with published measurements on 103 pairs, whatever face was measured, and the conduction offsets on 40, many of them derived from measured gaps. They were 0.91 and 0.93 eV off (root mean square). Half of the valence offsets were within 0.38 eV, but 19 missed by over 1 eV, and the worst by 3.9 eV. Sorted afterwards, those with a face that is said to be made neutral by a partly filled plane, or with a warning of a field, did no better than predicting no change, and those with a gap of over 6 eV were about 1.2 eV off. The work and the dipole are unchecked. About a fifth of the library was added after this comparison: most of its magnets, ordered alloys and semimetals, every crystal of over 24 atoms, and those with Pr, Nd or a noble gas.", "properties": {"valence offset": {"bar": "missed, with a mean error in a change of 0.92 eV, against a bar of 0.35 and 1.76 for predicting no change", "least_change_taken_as_resolved": "0.95 eV"}, "conduction offset": {"bar": "missed, with a mean error in a change of 0.70 eV, against a bar of 0.35 and 1.42 for predicting no change", "least_change_taken_as_resolved": "0.95 eV"}}}, "warnings": ["Nothing tests how far the two crystals would react in time, or whether this interface could be grown. Other faces, endings or oxygen contents can give very different values."], "caution": "Some of these results are doubtful; see the notes after them.", "substrate": {"formula": "KO", "space_group": "Cmce", "lattice_lengths_A": [6.664, 6.911, 6.423], "face": "(110)", "cells_in_the_ending": 1, "outer_planes_before_relaxing": "KO, KO at 0.9 Å, KO at 2.4 Å", "on_the_relaxed_bare_face": "each element's outermost atom lies at a depth of 0.0 Å for K and 0.2 Å for O", "hse06_gap_eV": 4.24, "r2scan_rvv10_gap_without_spin_orbit_coupling_eV": 2.93, "spin_orbit_coupling_included": false, "bare_ionisation_energy_eV": 3.61, "bare_electron_affinity_eV": -0.63}, "film": {"formula": "CsICl2", "space_group": "R-3m", "lattice_lengths_A": [6.236, 6.236, 12.248], "face": "(11-20)", "cells_in_the_ending": 1, "outer_planes_before_relaxing": "CsICl₂, CsICl₂ at 3.1 Å", "on_the_relaxed_bare_face": "each element's outermost atom lies at a depth of 0.0 Å for I, 0.0 Å for Cl and 0.4 Å for Cs", "note": "The lattice lengths are the unstrained crystal's, and the bare levels the strained film's.", "hse06_gap_eV": 3.21, "r2scan_rvv10_gap_without_spin_orbit_coupling_eV": 2.47, "spin_orbit_coupling_included": true, "bare_ionisation_energy_eV": 6.64, "bare_electron_affinity_eV": 3.44}, "fit": "3 cells of CsICl₂(11-20) on 4 of KO(110), with [2-201] along [1-1-2], in 123.3 Å² and 200 atoms; the film is strained by −2.7% and −4.2% in the plane and +2.3% along its normal", "values": {"valence_offset_eV": -1.76, "conduction_offset_eV": -2.79, "work_of_separation_J_per_m2": 0.57, "shortest_distance_across_A": 2.88, "interface_dipole_eV": 1.27, "alignment": "staggered (type II), with the lower conduction edge in CsICl₂ and the higher valence edge in KO"}, "standard_errors": {}, "definitions": {"valence_offset_eV": "The film's valence edge less the substrate's.", "conduction_offset_eV": "The film's conduction edge less the substrate's.", "work_of_separation_J_per_m2": "The energy to part the interface into two relaxed slabs, with the film still strained.", "shortest_distance_across_A": "The shortest distance between an atom of the substrate and one of the film.", "interface_dipole_eV": "How far joining raises the film's levels against the substrate's, from where a common vacuum level puts them."}, "search": ["the learned potential PET-MAD, with D3's dispersion, relaxed 32 placings, and has a work of separation of 0.52 J/m² for this one", "KO ends, before relaxing and in one cell of its face, in KO, KO at 0.9 Å, KO at 2.4 Å", "CsICl₂ ends, before relaxing and in one cell of its face, in CsICl₂, CsICl₂ at 3.1 Å"], "other_endings": [], "bonding": "shortest distance across 2.88 Å (Cl–K, the film's atom first); contacts within 1.17 times their covalent radii and 0.7 Å of both atoms' shortest: Cl–K 8.9 per nm² at 2.88–3.57 Å, I–K 2.4 per nm² at 3.37–3.76 Å, Cs–O 0.8 per nm² at 3.51 Å", "structure": {"cell_A": [[4.8, 6.424, 0.0], [-14.401, 6.424, 0.0], [0.0, 0.0, 51.2]], "symbols": "K O O K K O O K K O O K K O O K K O O K K O O K K O O K K O O K K O O K K O O K K O O K K O O K K O O K K O O K K O O K K O O K K O O K K O O K K O O K K O O K K O O K K O O K K O O K K O O K K O O K K O O K K O O K K O O K K O O K K O O K K O O K K O O K Cs I Cl Cl Cs I Cl Cl Cs I Cl Cl Cs I Cl Cl Cs I Cl Cl Cs I Cl Cl Cs I Cl Cl Cs I Cl Cl Cs I Cl Cl Cs I Cl Cl Cs I Cl Cl Cs I Cl Cl Cs I Cl Cl Cs I Cl Cl Cs I Cl Cl Cs I Cl Cl Cs I Cl Cl Cs I Cl Cl", "substrate_atoms": 128, "positions_from_the_learned_potential_A": [[-10.7, 5.01, 6.86], [-13.09, 5.95, 7.02], [-7.38, 6.86, 7.8], [-4.89, 8.03, 7.7], [-8.17, 11.25, 9.32], [-5.75, 10.07, 9.21], [-4.89, 9.18, 10.08], [-7.26, 8.04, 10.14], [-10.49, 4.82, 11.66], [-12.88, 5.98, 11.67], [-7.2, 6.87, 12.52], [-9.59, 8.03, 12.53], [-8.0, 11.24, 14.06], [-5.59, 10.08, 14.07], [-9.51, 9.19, 14.92], [-7.1, 8.03, 14.93], [-10.31, 4.82, 16.46], [-12.7, 5.98, 16.47], [-7.02, 6.87, 17.32], [-9.41, 8.03, 17.33], [-7.83, 11.24, 18.85], [-5.42, 10.08, 18.86], [-9.33, 9.18, 19.67], [-6.92, 8.04, 19.76], [-10.18, 4.82, 21.26], [-12.56, 5.98, 21.33], [-6.85, 6.85, 22.12], [-9.24, 7.97, 22.05], [-7.79, 11.34, 23.89], [-5.2, 10.06, 23.49], [-9.09, 9.13, 24.28], [-6.64, 8.32, 24.71], [-5.9, 5.01, 6.86], [-8.29, 5.95, 7.02], [-2.58, 6.86, 7.8], [-0.09, 8.03, 7.7], [-8.17, 4.82, 9.32], [-5.75, 3.65, 9.21], [-4.89, 2.76, 10.08], [-2.46, 8.04, 10.14], [-5.69, 4.82, 11.66], [-8.08, 5.98, 11.67], [-2.4, 6.87, 12.52], [-4.79, 8.03, 12.53], [-8.0, 4.82, 14.06], [-5.59, 3.66, 14.07], [-4.71, 9.19, 14.92], [-2.3, 8.03, 14.93], [-5.51, 4.82, 16.46], [-7.9, 5.98, 16.47], [-2.22, 6.87, 17.32], [-4.61, 8.03, 17.33], [-7.83, 4.82, 18.85], [-5.42, 3.66, 18.86], [-4.53, 9.18, 19.67], [-2.11, 8.04, 19.75], [-5.33, 4.85, 21.22], [-7.71, 5.95, 21.28], [-2.04, 6.88, 22.1], [-4.45, 7.99, 22.05], [-7.73, 4.91, 23.77], [-5.24, 3.73, 23.48], [-4.28, 9.2, 24.26], [-1.85, 8.23, 24.5], [3.7, 5.01, 6.86], [1.31, 5.95, 7.02], [-12.18, 6.86, 7.8], [-9.69, 8.03, 7.7], [1.43, 4.82, 9.32], [-10.55, 10.07, 9.21], [-9.69, 9.18, 10.08], [-12.06, 8.04, 10.14], [-10.49, 11.24, 11.66], [1.52, 5.98, 11.67], [-12.0, 6.87, 12.52], [0.01, 1.61, 12.53], [1.6, 4.82, 14.06], [-10.39, 10.08, 14.07], [0.09, 2.77, 14.92], [-11.9, 8.03, 14.93], [-10.31, 11.24, 16.46], [1.7, 5.98, 16.47], [-11.82, 6.87, 17.32], [0.19, 1.61, 17.33], [1.77, 4.82, 18.85], [-10.22, 10.08, 18.86], [0.27, 2.76, 19.68], [-11.74, 8.04, 19.79], [-10.15, 11.23, 21.28], [1.87, 5.96, 21.35], [-11.68, 6.86, 22.16], [0.34, 1.59, 22.2], [1.89, 4.89, 23.92], [-10.0, 10.0, 23.51], [0.4, 2.82, 24.49], [-11.51, 8.27, 24.67], [-1.1, 5.01, 6.86], [-3.49, 5.95, 7.02], [2.22, 6.86, 7.8], [-0.09, 1.61, 7.7], [-3.37, 4.82, 9.32], [-0.95, 3.65, 9.21], [-0.09, 2.76, 10.08], [-2.46, 1.62, 10.14], [-0.89, 4.82, 11.66], [-3.28, 5.98, 11.67], [2.4, 6.87, 12.52], [0.01, 8.03, 12.53], [-3.2, 4.82, 14.06], [-0.79, 3.66, 14.07], [-4.71, 2.77, 14.92], [-2.3, 1.61, 14.93], [-0.71, 4.82, 16.46], [-3.1, 5.98, 16.47], [2.58, 6.87, 17.32], [0.19, 8.03, 17.33], [-3.03, 4.82, 18.85], [-0.62, 3.66, 18.86], [-4.52, 2.76, 19.67], [-2.11, 1.6, 19.79], [-0.53, 4.8, 21.29], [-2.89, 5.97, 21.27], [2.74, 6.86, 22.18], [0.38, 8.03, 22.07], [-2.89, 4.97, 23.8], [-0.43, 3.66, 23.6], [-4.34, 2.89, 24.28], [-2.01, 1.92, 24.72], [-0.0, 7.26, 43.91], [-2.41, 4.05, 44.34], [-3.32, 6.42, 44.29], [-1.49, 1.68, 44.3], [-4.81, 5.12, 41.01], [-2.41, 8.33, 40.9], [-3.41, 2.1, 40.9], [-1.41, 6.0, 40.9], [-0.0, 7.25, 37.73], [-2.41, 4.04, 37.73], [-3.45, 6.34, 37.73], [-1.37, 1.73, 37.73], [-4.8, 5.11, 34.54], [-2.41, 8.32, 34.54], [-3.45, 2.06, 34.54], [-1.37, 6.01, 34.54], [0.0, 7.27, 31.56], [-2.36, 3.99, 31.11], [-3.34, 6.35, 31.22], [-1.45, 1.61, 30.93], [-0.01, 3.01, 28.01], [-2.56, 8.18, 27.74], [-3.34, 2.02, 27.65], [-1.78, 5.84, 26.77], [-4.8, 9.4, 43.91], [-7.21, 6.19, 44.34], [-8.12, 8.57, 44.29], [-6.29, 3.82, 44.3], [-9.61, 7.26, 41.01], [-7.21, 10.47, 40.9], [-8.21, 4.24, 40.9], [-6.21, 8.14, 40.9], [-4.8, 9.39, 37.73], [-7.21, 6.18, 37.73], [-8.25, 8.49, 37.73], [-6.17, 3.87, 37.73], [-9.6, 7.25, 34.54], [-7.21, 10.46, 34.54], [-8.25, 4.2, 34.54], [-6.17, 8.15, 34.54], [-4.78, 9.38, 31.55], [-7.19, 6.22, 31.29], [-8.18, 8.57, 31.17], [-6.2, 3.87, 31.35], [-4.85, 5.0, 28.37], [-7.21, 10.49, 27.46], [-8.19, 4.07, 28.32], [-6.4, 8.09, 27.88], [-9.6, 11.54, 43.91], [-12.01, 8.33, 44.34], [1.48, 4.28, 44.29], [-11.09, 5.96, 44.3], [-0.01, 2.97, 41.01], [2.39, 6.19, 40.9], [-13.01, 6.38, 40.9], [-11.01, 10.28, 40.9], [-9.6, 11.53, 37.73], [-12.01, 8.32, 37.73], [1.36, 4.2, 37.73], [-10.97, 6.01, 37.73], [-0.0, 2.97, 34.54], [2.39, 6.18, 34.54], [-13.05, 6.34, 34.54], [-10.97, 10.3, 34.54], [-9.62, 11.53, 31.61], [-12.04, 8.35, 31.1], [1.46, 4.31, 30.92], [-11.1, 5.97, 31.22], [-9.66, 7.2, 28.38], [2.38, 6.06, 27.47], [-12.83, 6.45, 26.82], [-11.12, 10.1, 27.22]], "relaxed_positions_A": [[-10.7, 5.01, 6.86], [-13.09, 5.95, 7.02], [-7.38, 6.86, 7.8], [-4.89, 8.03, 7.7], [-8.17, 11.25, 9.32], [-5.75, 10.07, 9.21], [-4.89, 9.18, 10.08], [-7.26, 8.04, 10.14], [-10.49, 4.82, 11.66], [-12.88, 5.98, 11.67], [-7.2, 6.87, 12.52], [-9.59, 8.03, 12.53], [-8.0, 11.24, 14.06], [-5.59, 10.08, 14.07], [-9.51, 9.19, 14.92], [-7.1, 8.03, 14.93], [-10.31, 4.82, 16.46], [-12.7, 5.98, 16.47], [-7.02, 6.87, 17.32], [-9.41, 8.03, 17.33], [-7.83, 11.24, 18.85], [-5.42, 10.08, 18.86], [-9.34, 9.2, 19.7], [-6.94, 8.06, 19.67], [-10.14, 4.85, 21.23], [-12.54, 6.03, 21.34], [-6.81, 6.85, 21.93], [-9.18, 7.94, 22.08], [-7.68, 11.3, 23.75], [-5.09, 10.19, 23.57], [-9.12, 9.17, 24.34], [-6.41, 8.99, 25.47], [-5.9, 5.01, 6.86], [-8.29, 5.95, 7.02], [-2.58, 6.86, 7.8], [-0.09, 8.03, 7.7], [-8.17, 4.82, 9.32], [-5.75, 3.65, 9.21], [-4.89, 2.76, 10.08], [-2.46, 8.04, 10.14], [-5.69, 4.82, 11.66], [-8.08, 5.98, 11.67], [-2.4, 6.87, 12.52], [-4.79, 8.03, 12.53], [-8.0, 4.82, 14.06], [-5.59, 3.66, 14.07], [-4.71, 9.19, 14.92], [-2.3, 8.03, 14.93], [-5.51, 4.82, 16.46], [-7.9, 5.98, 16.47], [-2.22, 6.87, 17.32], [-4.61, 8.03, 17.33], [-7.83, 4.82, 18.85], [-5.42, 3.66, 18.86], [-4.54, 9.19, 19.7], [-2.14, 8.07, 19.76], [-5.31, 4.84, 21.19], [-7.72, 5.95, 21.2], [-2.06, 6.95, 22.14], [-4.54, 8.01, 22.12], [-7.55, 5.08, 23.76], [-5.13, 3.72, 23.46], [-4.14, 9.36, 24.25], [-1.79, 8.32, 24.53], [3.7, 5.01, 6.86], [1.31, 5.95, 7.02], [-12.18, 6.86, 7.8], [-9.69, 8.03, 7.7], [1.43, 4.82, 9.32], [-10.55, 10.07, 9.21], [-9.69, 9.18, 10.08], [-12.06, 8.04, 10.14], [-10.49, 11.24, 11.66], [1.52, 5.98, 11.67], [-12.0, 6.87, 12.52], [0.01, 1.61, 12.53], [1.6, 4.82, 14.06], [-10.39, 10.08, 14.07], [0.09, 2.77, 14.92], [-11.9, 8.03, 14.93], [-10.31, 11.24, 16.46], [1.7, 5.98, 16.47], [-11.82, 6.87, 17.32], [0.19, 1.61, 17.33], [1.77, 4.82, 18.85], [-10.22, 10.08, 18.86], [0.27, 2.79, 19.72], [-11.75, 8.06, 19.79], [-10.11, 11.27, 21.26], [1.93, 6.01, 21.36], [-11.63, 6.9, 22.16], [0.37, 1.63, 22.37], [2.22, 5.16, 23.97], [-9.96, 9.97, 23.53], [0.46, 3.3, 24.55], [-11.56, 8.28, 24.73], [-1.1, 5.01, 6.86], [-3.49, 5.95, 7.02], [2.22, 6.86, 7.8], [-0.09, 1.61, 7.7], [-3.37, 4.82, 9.32], [-0.95, 3.65, 9.21], [-0.09, 2.76, 10.08], [-2.46, 1.62, 10.14], [-0.89, 4.82, 11.66], [-3.28, 5.98, 11.67], [2.4, 6.87, 12.52], [0.01, 8.03, 12.53], [-3.2, 4.82, 14.06], [-0.79, 3.66, 14.07], [-4.71, 2.77, 14.92], [-2.3, 1.61, 14.93], [-0.71, 4.82, 16.46], [-3.1, 5.98, 16.47], [2.58, 6.87, 17.32], [0.19, 8.03, 17.33], [-3.03, 4.82, 18.85], [-0.62, 3.66, 18.86], [-4.52, 2.76, 19.68], [-2.08, 1.62, 19.74], [-0.5, 4.9, 21.25], [-2.91, 6.03, 21.32], [2.82, 6.94, 22.12], [0.41, 8.02, 22.06], [-2.96, 5.13, 23.84], [-0.35, 4.01, 23.63], [-4.25, 2.93, 24.28], [-1.9, 2.16, 24.83], [0.01, 7.16, 43.85], [-2.4, 3.94, 44.28], [-3.31, 6.32, 44.23], [-1.48, 1.57, 44.24], [-4.8, 5.01, 40.95], [-2.4, 8.22, 40.84], [-3.4, 1.99, 40.85], [-1.41, 5.89, 40.84], [0.0, 7.14, 37.67], [-2.4, 3.93, 37.67], [-3.44, 6.24, 37.67], [-1.36, 1.62, 37.67], [-4.8, 5.0, 34.48], [-2.4, 8.21, 34.48], [-3.44, 1.96, 34.48], [-1.36, 5.91, 34.48], [0.05, 7.15, 31.27], [-2.34, 3.94, 31.2], [-3.36, 6.26, 31.3], [-1.36, 1.6, 31.14], [0.03, 2.62, 27.96], [-2.59, 7.89, 27.78], [-3.4, 1.83, 27.8], [-1.76, 5.58, 26.79], [-4.79, 9.3, 43.85], [-7.2, 6.08, 44.28], [-8.11, 8.46, 44.23], [-6.28, 3.71, 44.24], [-9.6, 7.15, 40.95], [-7.2, 10.36, 40.84], [-8.2, 4.13, 40.85], [-6.21, 8.03, 40.84], [-4.8, 9.28, 37.67], [-7.2, 6.07, 37.67], [-8.24, 8.38, 37.67], [-6.16, 3.77, 37.67], [-9.6, 7.14, 34.48], [-7.2, 10.36, 34.48], [-8.24, 4.1, 34.48], [-6.16, 8.05, 34.48], [-4.9, 9.3, 31.37], [-7.17, 6.03, 31.35], [-8.21, 8.33, 31.38], [-6.15, 3.71, 31.41], [-4.85, 4.78, 28.33], [-7.27, 10.79, 28.21], [-8.2, 3.71, 28.48], [-6.83, 6.28, 26.35], [-9.59, 11.44, 43.85], [-12.0, 8.23, 44.28], [1.49, 4.18, 44.23], [-11.08, 5.85, 44.24], [0.0, 2.87, 40.95], [2.4, 6.08, 40.84], [-13.0, 6.27, 40.85], [-11.01, 10.17, 40.84], [-9.6, 11.42, 37.67], [-12.0, 8.21, 37.67], [1.36, 4.1, 37.67], [-10.96, 5.91, 37.67], [0.0, 2.86, 34.48], [2.4, 6.07, 34.48], [-13.04, 6.24, 34.48], [-10.96, 10.19, 34.48], [-9.53, 11.4, 31.14], [-11.97, 8.24, 31.23], [1.41, 4.14, 31.05], [-10.92, 5.97, 31.48], [-9.38, 7.11, 28.29], [2.28, 5.85, 27.67], [-14.09, 6.69, 25.41], [-11.16, 9.93, 27.45]], "largest_force_eV_per_A": 0.055}, "notes_on_the_results": {"warnings": ["The slab of KO carries a field, by which its levels are put 0.26 eV higher at the interface than in its middle. The values are less sure for that.", "The joined cell has next to no gap in r²SCAN, so the offsets depend on how the states there are filled.", "The joined cell has rearranged, moving an atom of K in KO by 1.4 Å and an atom of Cl in CsICl₂ by 2.9 Å, and another search could end elsewhere.", "The crystals have begun to react or mix, and the values include that. These atoms have lost at least half of their shortest bonds to their own crystal, and are bonded to the other: 1 I of CsICl₂ (from Cl to K) and 2 Cl of CsICl₂ (from I to K)."]}, "run_times": ["structure search with the learned potential PET-MAD and D3 (200 atoms): 491 s on 16 vCPUs (AMD EPYC).", "r²SCAN+rVV10 potentials and edges of a bulk crystal in our DFT code, 2 runs (4 to 8 atoms): 4 to 6 s each on 16 vCPUs (AMD EPYC, Intel Xeon).", "HSE06 band edges of a bulk crystal in our DFT code, 2 runs (4 to 8 atoms): 6 to 7 s each on 16 vCPUs (AMD EPYC).", "r²SCAN+rVV10 relaxation of a slab in our DFT code, 3 runs (72 to 200 atoms): 45 to 2,752 s each on 16 vCPUs (Intel Xeon).", "r²SCAN+rVV10 single point of a slab in our DFT code, 3 runs (72 to 200 atoms): 106 to 958 s each on 16 vCPUs (Intel Xeon)."]}